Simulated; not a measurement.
{"title": "Hf dissolved in NbB₂", "series": ["Guests in NbB₂, on the Nb site", "Hf in conducting borides, oxides and phosphides, on a metal's site"], "method": "Plane-wave PAW DFT in our DFT code, in a neutral periodic cell of the ideal crystal, of fixed size, at 0 K, with no zero-point energy or spin–orbit coupling. The learned potential PET-OMat-S 1.0 proposed starting structures, and gives none of the values. r²SCAN relaxed them with quicker settings: a 2×2×2 k-mesh, a smearing of 0.2 eV, coarser grids, larger cores for a host's late metals, and plane waves that fade out around 390 eV. r²SCAN's energies are single points at those structures, on a 6×6×5 mesh (interpolated from a coarser one) with that cutoff at 390 eV and a search for lower electronic and magnetic states, and are extrapolated from a smearing of 0.1 eV to none. PBEsol, RPBE and optB86b-vdW gave single points on the coarse mesh, with spin only where r²SCAN has moments and with those structures stretched to each one's own lattice, and take r²SCAN's correction for the mesh.", "definitions": "A solution energy is that of putting one guest atom in the crystal, and is positive where that costs energy. The guest comes from hexagonal close-packed Hf. A removed host atom joins its own pure element (body-centred cubic Nb; α-rhombohedral B), so energies for different sites aren't for one equilibrium. A relaxation volume is by how much the defect would swell the crystal at a fixed shape (which the bulk modulus also assumes), from the cell's pressure. The strain energy is roughly what that swelling would take off the solution energy, and hasn't been taken off.", "known_errors": "These solution energies haven't been checked against measurements. In tests, a final mesh 1.6 times as dense moved 9 solution energies by 0.03 eV on average (0.9% of their size, and 0.06 eV at most). Cells of twice the size moved 15 solution energies by 0.05 eV on average (1.4% of their size, and 0.19 eV at most). VASP in our DFT code's place moved 9 solution energies by 0.01 eV on average (0.3% of their size, and 0.03 eV at most).", "host": {"name": "NbB₂", "structure": "AlB₂ type", "space_group": "P6/mmm (191)", "r²SCAN lattice constants, Å": [3.102, 3.102, 3.324], "r²SCAN bulk modulus, GPa": 297, "supercell": "192 sites, at least 12.41 Å from their images", "formation energy, eV per atom": {"r²SCAN": -0.75, "PBEsol": -0.79, "RPBE": -0.71, "optB86b-vdW": -0.74}, "r²SCAN mean Bader charges, e": {"Nb": 1.42, "B": -0.71}}, "sites": {"on the Nb site": {"solution energy, eV": {"against pure Nb": {"r²SCAN": -0.93, "PBEsol": -0.86, "RPBE": -0.76, "optB86b-vdW": -0.9}}, "agreement": "r²SCAN, PBEsol, RPBE and optB86b-vdW put it from -0.93 to -0.76 eV, a spread of 18% of r²SCAN's value.", "in r²SCAN": {"guest's nearest atoms' distances, Å": {"B": [2.45, 2.45, 2.45, 2.45, 2.45, 2.45, 2.45, 2.45, 2.45, 2.45, 2.45, 2.45], "Nb": [3.11, 3.11, 3.11, 3.11, 3.11, 3.11]}, "guest's Bader charge, e": 1.72, "guest's Bader volume, Å³": 10.8, "guest's moment, μB": 0.0, "relaxation volume, Å³": 1.7, "those distances in the perfect crystal, Å": {"B": [2.44, 2.44, 2.44, 2.44, 2.44, 2.44, 2.44, 2.44, 2.44, 2.44, 2.44, 2.44], "Nb": [3.1, 3.1, 3.1, 3.1, 3.1, 3.1]}, "guest's distance from the site, Å": 0.0, "largest move of a host atom, Å": 0.02, "strain energy of the fixed cell, eV": 0.0, "atoms around the guest (x y z from it, Å)": "B -1.56 0.90 -1.67; B 1.56 0.90 -1.67; B -1.56 -0.90 -1.67; B 0.00 1.80 -1.67; B -1.56 0.90 1.67; B 1.56 -0.90 1.67; B 1.56 0.90 1.67; B -1.56 -0.90 1.67; B 0.00 1.80 1.67; B 0.00 -1.80 1.67; B 1.56 -0.90 -1.67; B 0.00 -1.80 -1.67; Nb 3.11 0.00 0.00; Nb -3.11 0.00 0.00; Nb -1.56 2.69 0.00; Nb 1.56 2.69 0.00; Nb -1.56 -2.69 0.00; Nb 1.56 -2.69 0.00; Nb 0.00 0.00 3.34; Nb 0.00 0.00 -3.34"}}}, "notes_on_the_results": {"doubts": ["In r²SCAN this ideal crystal would gain by forming vacancies at any chemical potentials, so a real one probably differs from it, and nothing is given for an equilibrium."]}, "run_times": ["r²SCAN relaxation of the perfect supercell, in our DFT code (192 atoms): 84 s on 16 vCPUs (AMD EPYC).", "r²SCAN single points at the full cutoff, on the fine mesh with a search for lower electronic states, and on the coarse mesh, in our DFT code (192 atoms): 821 s on 16 vCPUs (AMD EPYC).", "single points in PBEsol, RPBE, optB86b-vdW, in our DFT code (192 atoms): 158 s on 8 vCPUs (AMD EPYC).", "relaxations of a reference crystal or molecule in each functional, in our DFT code, 8 runs (1 to 36 atoms): 5 to 49 s each on 8 vCPUs (AMD EPYC).", "a search for single sites' forms with the learned potential PET-OMat-S 1.0, which only proposes structures (192 atoms): 101 s on 4 vCPUs (AMD EPYC).", "r²SCAN relaxations of one site, in our DFT code (192 atoms): 118 s on 8 vCPUs (AMD EPYC 9755).", "r²SCAN single points at the full cutoff, on the fine mesh with a search for lower electronic states, and on the coarse mesh, in our DFT code (192 atoms): 32 s on one H100.", "single points in PBEsol, RPBE, optB86b-vdW, in our DFT code (192 atoms): 11 s on one H100."]}